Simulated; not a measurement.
{"property": "how strain changes a point defect's energies", "host": "zinc-blende GaAs", "formula": "GaAs", "defect": "Cr on a site of Ga", "symbol": "Cr_Ga", "method": "Plane-wave PAW DFT, in a supercell of 256 sites with one k-point away from Γ, Gaussian smearing of 0.01 eV and no symmetry, at 0 K and without vibrations, dispersion or spin–orbit coupling. Each charge starts from its own lowest site, structure and spin, which a search of many sites, rebonded shapes and random moves had found in r²SCAN and HSE06, without strain. HSE06 relaxed the atoms to 0.005 eV/Å without strain, and to 0.01 at each strain of the series. DD-r²SCAN and r²SCAN each moved the atoms again, without strain. Each method has its own lattice and elastic constants, and its cutoff's middle is 390 eV in HSE06, 570 eV in DD-r²SCAN and 570 eV in r²SCAN. DD-r²SCAN is a dielectric-dependent global hybrid on r²SCAN, whose 8.6% of exact exchange is the inverse of r²SCAN's optical permittivity. G₀W₀ gives only the slope of the host's gap, on r²SCAN's orbitals and lattice and among 6×6×6 k-points, and warned that its gap or screening isn't converged. Each relaxed cell was searched for lower electronic states, with an open shell's net spin held. A strained one starts from the unstrained structure and magnetic order, so another form may come lower under strain. Dipoles come from the stress less the perfect supercell's, averaged over the defect's own symmetry. Charged formation energies have Kumagai and Oba's correction, with r²SCAN's static permittivity and its slope in the strain. Their dipoles take the band edge's own slope, in place of the program's estimated offset.", "known_error": "Against measurements, and as a share of their mean size, HSE06 missed the volumes of 12 dopants in Si, Ge, GaAs and diamond by 20% on average, the pressure shifts of 16 levels in Si, Ge, GaAs and InP by 19%, and the traceless dipoles of 6 defects in Si and diamond by 26%, with every clear sign right. Most of those levels' shifts are largely the band's own. No other host was checked, and so no oxide or nitride.", "definitions": "Strain and stress are positive in tension. The conventional cell's a lies along x and its b in the plane of x and y, and tensors are listed as xx, yy, zz, yz, xz and xy. The elastic dipole is minus the formation energy's slope in the strain, with the atoms' chemical potentials fixed. The relaxation volume is that energy's slope in the pressure, where 1 Å³ is 6.24 meV/GPa. It's the crystal's change of volume at a fixed number of sites. An atom's listed neighbours are only its nearest, and may leave out bonds that are over about a tenth longer. A charged defect's values depend on where its electrons go, and have the Fermi level tied to the valence band's top unless they name the conduction band. Where a strain splits either edge, dipoles and slopes take its mean, while the series takes the highest valence state and the lowest conduction one. Under biaxial strain the crystal is a film on the named plane with a free face, and under uniaxial stress a bar along the named direction with free sides, both by linear elasticity. Slopes are for the printed orientation under each equivalent plane or direction. The series takes at each sign the one that lowers the energy most, as if the defect could turn. Each charge is oriented and turned by itself, so the difference of two charges' printed slopes needn't be a level's.", "notes": [], "host_crystal": {"space_group": "F-43m", "a_b_c_Å": {"HSE06": [5.684, 5.684, 5.684], "DD-r²SCAN": [5.658, 5.658, 5.658], "r²SCAN": [5.668, 5.668, 5.668]}, "volume_per_atom_Å3": {"HSE06": 22.95, "DD-r²SCAN": 22.64, "r²SCAN": 22.76}, "bulk_modulus_GPa": {"HSE06": 72, "DD-r²SCAN": 75, "r²SCAN": 72}, "elastic_constants_in_HSE06_GPa": {"C11": 117, "C12": 50, "C44": 60}, "band_gap_eV": {"HSE06": 1.28, "DD-r²SCAN": 1.4, "r²SCAN": 0.96}, "gap_under_pressure_meV_per_GPa": {"HSE06": 117.0, "DD-r²SCAN": 113.3, "r²SCAN": 110.7, "G₀W₀": 123.9}, "dipole_to_add_per_unit_charge_for_the_conduction_band_in_HSE06_eV": [8.4, 8.4, 8.4, 0.0, 0.0, 0.0]}, "states": [{"charge": 1, "net_spin_μB": 2, "structure_in_HSE06": {"point_group_within_0.04_Å": "-43m", "in_words": "One Cr has 4 As at 2.45 Å, and lies on a site of Ga, which in the perfect crystal has 4 neighbours at a mean 2.46 Å. The largest moments, in μB, are 3.21 on Cr, -0.15 on As, -0.15 on As and -0.15 on As.", "nearest_atoms_Å": ["Cr 0.00 0.00 0.00", "As -1.42 -1.42 -1.42", "As 1.42 1.42 -1.42", "As 1.42 -1.42 1.42", "As -1.42 1.42 1.42"]}, "Bader_charges_and_volumes_in_HSE06": "Cr +0.98 e and 14.8 Å³; the perfect host's As -0.82 e and 29.4 Å³; the perfect host's Ga +0.82 e and 16.5 Å³", "elastic_dipole_eV": {"HSE06": [0.7, 0.7, 0.7, 0.0, 0.0, 0.0], "DD-r²SCAN": [0.6, 0.6, 0.6, 0.0, 0.0, 0.0], "r²SCAN": [0.2, 0.2, 0.2, 0.0, 0.0, 0.0]}, "relaxation_volume_Å3": {"HSE06": 1.6, "DD-r²SCAN": 1.3, "r²SCAN": 0.5}, "relaxation_volume_with_the_Fermi_level_at_the_conduction_band_Å3": {"HSE06": 20.3, "DD-r²SCAN": 19.4, "r²SCAN": 18.2}, "slopes_of_the_formation_energy": {"meV_per_%_of_biaxial_strain": {"(0 0 1), (0 1 0), (1 0 0)": {"HSE06": -8, "DD-r²SCAN": -7, "r²SCAN": -2}}, "meV_per_%_of_strain_under_uniaxial_stress": {"[1 1 0], [1 -1 0], [1 0 -1], [0 1 1], [0 1 -1], [1 0 1]": {"HSE06": -4, "DD-r²SCAN": -3, "r²SCAN": -1}}}}, {"charge": 0, "net_spin_μB": 3, "structure_in_HSE06": {"point_group_within_0.04_Å": "mm2", "in_words": "One Cr has 4 As at 2.46 to 2.48 Å, and lies on a site of Ga, which in the perfect crystal has 4 neighbours at a mean 2.46 Å. The largest moments, in μB, are 3.35 on Cr.", "nearest_atoms_Å": ["Cr 0.00 0.00 0.00", "As -1.50 -1.26 -1.50", "As 1.50 -1.26 1.50", "As 1.39 1.51 -1.39", "As -1.39 1.51 1.39"]}, "Bader_charges_and_volumes_in_HSE06": "Cr +1.02 e and 14.9 Å³", "elastic_dipole_eV": {"HSE06": [1.5, -1.4, 1.5, 0.0, 3.4, 0.0], "DD-r²SCAN": [1.5, -1.4, 1.5, 0.0, 3.4, 0.0], "r²SCAN": [1.2, -1.6, 1.2, 0.0, 3.3, 0.0]}, "relaxation_volume_Å3": {"HSE06": 1.2, "DD-r²SCAN": 1.2, "r²SCAN": 0.6}, "slopes_of_the_formation_energy": {"meV_per_%_of_biaxial_strain": {"(0 0 1), (1 0 0)": {"HSE06": 11, "DD-r²SCAN": 11, "r²SCAN": 14}, "(0 1 0)": {"HSE06": -42, "DD-r²SCAN": -42, "r²SCAN": -37}}, "meV_per_%_of_strain_under_uniaxial_stress": {"[1 1 0], [1 -1 0], [0 1 1], [0 1 -1]": {"HSE06": 6, "DD-r²SCAN": 6, "r²SCAN": 7}, "[1 0 -1]": {"HSE06": 14, "DD-r²SCAN": 14, "r²SCAN": 15}, "[1 0 1]": {"HSE06": -55, "DD-r²SCAN": -56, "r²SCAN": -52}}}}, {"charge": -1, "net_spin_μB": 4, "structure_in_HSE06": {"point_group_within_0.04_Å": "-42m", "in_words": "One Cr has 4 As at 2.50 Å, and lies on a site of Ga, which in the perfect crystal has 4 neighbours at a mean 2.46 Å. The largest moments, in μB, are 3.68 on Cr.", "nearest_atoms_Å": ["Cr 0.00 0.00 0.00", "As -1.48 -1.38 -1.48", "As 1.48 1.38 -1.48", "As 1.48 -1.38 1.48", "As -1.48 1.38 1.48"]}, "Bader_charges_and_volumes_in_HSE06": "Cr +0.96 e and 15.7 Å³", "elastic_dipole_eV": {"HSE06": [3.3, -1.5, 3.3, 0.0, 0.0, 0.0], "DD-r²SCAN": [3.3, -1.7, 3.3, 0.0, 0.0, 0.0], "r²SCAN": [2.9, -2.1, 2.9, 0.0, 0.0, 0.0]}, "relaxation_volume_Å3": {"HSE06": 3.8, "DD-r²SCAN": 3.5, "r²SCAN": 2.7}, "relaxation_volume_with_the_Fermi_level_at_the_conduction_band_Å3": {"HSE06": -15.0, "DD-r²SCAN": -14.7, "r²SCAN": -15.0}, "slopes_of_the_formation_energy": {"meV_per_%_of_biaxial_strain": {"(0 0 1), (1 0 0)": {"HSE06": 10, "DD-r²SCAN": 12, "r²SCAN": 16}, "(0 1 0)": {"HSE06": -78, "DD-r²SCAN": -80, "r²SCAN": -75}}, "meV_per_%_of_strain_under_uniaxial_stress": {"[1 1 0], [1 -1 0], [0 1 1], [0 1 -1]": {"HSE06": 5, "DD-r²SCAN": 6, "r²SCAN": 8}, "[1 0 -1], [1 0 1]": {"HSE06": -38, "DD-r²SCAN": -39, "r²SCAN": -37}}}}], "levels": [{"transition": "(+1/0)", "above_the_valence_band_eV": {"HSE06": 0.11, "DD-r²SCAN": 0.22, "r²SCAN": 0.19}, "growth_of_its_distance_from_the_valence_band_meV_per_GPa": {"HSE06": -2, "DD-r²SCAN": 0, "r²SCAN": 1}, "growth_of_its_distance_from_the_conduction_band_meV_per_GPa": {"HSE06": 119, "DD-r²SCAN": 114, "r²SCAN": 110}}, {"transition": "(0/-1)", "above_the_valence_band_eV": {"HSE06": 0.59, "DD-r²SCAN": 0.73, "r²SCAN": 0.66}, "growth_of_its_distance_from_the_valence_band_meV_per_GPa": {"HSE06": 16, "DD-r²SCAN": 14, "r²SCAN": 13}, "growth_of_its_distance_from_the_conduction_band_meV_per_GPa": {"HSE06": 101, "DD-r²SCAN": 99, "r²SCAN": 97}}], "agreement_of_the_methods": "Each of the defect's volumes and slopes has 3 methods. Of the 17 that aren't close to zero, they agree on every sign, and their range is a median 11% of the largest size. They agree on the order of the charges' volumes.", "series_in_HSE06": {"hydrostatic_pressure": {"volume_change_%": [-1.5, 0.0, 1.5], "pressure_GPa": [1.12, 0.0, -1.04], "band_gap_eV": [1.413, 1.285, 1.158], "charge_+1": {"change_in_formation_energy_meV": [9, 0, -10], "the_same_at_the_conduction_band_meV": [138, 0, -136], "mean_distance_from_Cr_to_its_4_nearest_As_Å": [2.441, 2.454, 2.466]}, "charge_0": {"change_in_formation_energy_meV": [8, 0, -9], "mean_distance_from_Cr_to_its_4_nearest_As_Å": [2.459, 2.472, 2.486]}, "charge_-1": {"change_in_formation_energy_meV": [26, 0, -27], "mean_distance_from_Cr_to_its_4_nearest_As_Å": [2.486, 2.5, 2.514]}, "(+1/0)_above_the_valence_band_eV": [0.107, 0.108, 0.11], "(0/-1)_above_the_valence_band_eV": [0.606, 0.588, 0.57]}, "biaxial_strain_on_(0 0 1)_unless_another_is_named": {"strain_%": [-2.0, -1.0, 0.0, 1.0, 2.0], "stress_GPa": [-2.67, -1.29, 0.0, 1.2, 2.32], "volume_change_per_unit_strain": 1.15, "band_gap_eV": [1.392, 1.342, 1.285, 1.114, 0.947], "rise_of_the_valence_top_beyond_its_mean_slope_meV": [82, 39, 0, 72, 141], "what_spin–orbit_coupling_would_add_to_that_rise_meV": [1, 1, 0, -29, -48], "charge_+1": {"change_in_formation_energy_meV": [78, 42, 0, 60, 107], "the_same_at_the_conduction_band_meV": [186, 99, 0, -111, -230], "mean_distance_from_Cr_to_its_4_nearest_As_Å": [2.433, 2.443, 2.454, 2.465, 2.476]}, "charge_0": {"plane": ["(0 0 1)", "(0 0 1)", null, "(0 1 0)", "(0 1 0)"], "change_in_formation_energy_meV": [-113, -42, 0, -44, -90], "mean_distance_from_Cr_to_its_4_nearest_As_Å": [2.451, 2.462, 2.472, 2.482, 2.493]}, "charge_-1": {"plane": ["(0 0 1)", "(0 0 1)", null, "(0 1 0)", "(0 1 0)"], "change_in_formation_energy_meV": [-116, -52, 0, -152, -302], "mean_distance_from_Cr_to_its_4_nearest_As_Å": [2.478, 2.489, 2.5, 2.509, 2.519]}, "(+1/0)_above_the_valence_band_eV": [-0.083, 0.024, 0.108, 0.005, -0.089], "notes": ["At -2% and +2%, (+1/0) lies in the valence band, so the charge +1 isn't stable in the gap there, though the supercell holds it."], "(0/-1)_above_the_valence_band_eV": [0.584, 0.578, 0.588, 0.48, 0.376]}, "uniaxial_stress_along_[1 1 0]_unless_another_is_named": {"strain_%": [-1.0, 0.0, 1.0], "stress_GPa": [-1.25, 0.0, 1.19], "volume_change_per_unit_strain": 0.56, "band_gap_eV": [1.27, 1.285, 1.2], "rise_of_the_valence_top_beyond_its_mean_slope_meV": [59, 0, 34], "what_spin–orbit_coupling_would_add_to_that_rise_meV": [-24, 0, -7], "charge_+1": {"change_in_formation_energy_meV": [61, 0, 28], "the_same_at_the_conduction_band_meV": [46, 0, -57], "mean_distance_from_Cr_to_its_4_nearest_As_Å": [2.448, 2.454, 2.459]}, "charge_0": {"direction": ["[1 0 -1]", null, "[1 0 1]"], "change_in_formation_energy_meV": [-17, 0, -55], "mean_distance_from_Cr_to_its_4_nearest_As_Å": [2.468, 2.472, 2.477]}, "charge_-1": {"direction": ["[1 1 0]", null, "[1 0 -1]"], "change_in_formation_energy_meV": [-71, 0, -74], "mean_distance_from_Cr_to_its_4_nearest_As_Å": [2.495, 2.5, 2.505]}, "(+1/0)_above_the_valence_band_eV": [0.031, 0.108, 0.025], "(0/-1)_above_the_valence_band_eV": [0.533, 0.588, 0.569]}}, "run_times": ["HSE06 relaxation and search for lower states of the perfect supercell, in the DFT code (256 atoms): 90 s on one H200.", "HSE06 relaxation and search for lower states, in the DFT code, 3 runs (256 atoms): 108 to 208 s each on one H100.", "HSE06 relaxations and searches for lower states under strain of the perfect supercell, in the DFT code, 6 runs (256 atoms): 164 to 315 s each on one H200.", "HSE06 relaxations and searches for lower states under strain, in the DFT code, 3 runs (256 atoms): 777 to 1,067 s each on one H100.", "DD-r²SCAN relaxation and search for lower states of the perfect supercell, in the DFT code (256 atoms): 180 s on one H100.", "DD-r²SCAN relaxation and search for lower states, in the DFT code, 3 runs (256 atoms): 188 to 286 s each on one H100.", "r²SCAN relaxation and search for lower states of the perfect supercell, in the DFT code (256 atoms): 332 s on 32 vCPUs (AMD EPYC).", "r²SCAN relaxation and search for lower states, in the DFT code, 3 runs (256 atoms): 1,218 to 1,711 s each on 32 vCPUs (AMD EPYC 9755)."]}